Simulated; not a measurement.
{"title": "Diffusion of Os through MoSi₂, as an interstitial", "series": ["Guests in MoSi₂, between the sites", "Os in silicides, between the sites"], "method": "Plane-wave PAW DFT in our DFT code, in a neutral periodic cell of the ideal crystal, of fixed size, at 0 K, with no zero-point energy or spin–orbit coupling. The learned potential PET-OMat-S 1.0 proposed starting structures, and gives none of the values. r²SCAN relaxed them with quicker settings: a 2×2×2 k-mesh, a smearing of 0.2 eV, coarser grids, larger cores for a host's late metals, and plane waves that fade out around 390 eV. r²SCAN's energies are single points at those structures, on a 5×5×5 mesh (interpolated from a coarser one) with that cutoff at 570 eV and a search for lower electronic and magnetic states, and are extrapolated from a smearing of 0.1 eV to none. PBEsol, RPBE and optB86b-vdW gave single points on the coarse mesh, with spin only where r²SCAN has moments and with those structures stretched to each one's own lattice, and take r²SCAN's correction for the mesh.", "search": "The potential found 10 forms and tried 66 paths between them. r²SCAN then made 22 relaxations, screened the saddles that could matter by single points, and made 21 climbing-image elastic bands, from bent starts. No saddle's vibrations were calculated. The search lets the guest push out a host atom that stays near, but adds no other defect to the ideal crystal. This is diffusion through the perfect lattice, while in a real film grain boundaries are often much faster.", "definitions": "The migration barrier is the highest saddle of the lowest path found on which the guest can travel without end, over the defect's lowest form. The highest saddle over the guest's own element is the solution energy plus the barrier. The guest comes from hexagonal close-packed Os. A relaxation volume is by how much the defect would swell the crystal at a fixed shape (which the bulk modulus also assumes), and directions are on the conventional cell's three axes.", "known_errors": "Interstitials' barriers in compounds haven't been checked against measurements. In tests, a final mesh 1.6 times as dense moved 9 barriers by 0.01 eV on average (0.4% of their size, and 0.03 eV at most), and 21 vacancies' formation energies by 0.03 eV on average (1.4% of their size, and 0.13 eV at most). Cells of twice the size moved 14 barriers by 0.09 eV on average (3.0% of their size, and 0.39 eV at most), and 12 vacancies' formation energies by 0.07 eV on average (2.3% of their size, and 0.29 eV at most). VASP in our DFT code's place moved 7 barriers by 0.01 eV on average (0.3% of their size, and 0.02 eV at most), and 4 vacancies' formation energies by 0.01 eV on average (0.3% of their size, and 0.02 eV at most). The search can miss a lower path or form. Of 53 routes that a test searched again, twice as hard and with other potentials, 4 ended with a saddle or a resting form over 0.1 eV lower, and 2 with one that much higher, by up to 23% of the barrier. ", "host": {"name": "MoSi₂", "structure": "tetragonal MoSi₂ type", "space_group": "I4/mmm (139)", "r²SCAN lattice constants, Å": [3.202, 3.202, 7.819], "r²SCAN bulk modulus, GPa": 219, "supercell": "192 sites, at least 15.01 Å from their images", "formation energy, eV per atom": {"r²SCAN": -0.47, "PBEsol": -0.6, "RPBE": -0.46, "optB86b-vdW": -0.46}, "r²SCAN mean Bader charges, e": {"Mo": 0.15, "Si": -0.08}, "r²SCAN chemical potentials, in eV from the pure elements'": {"Mo-rich": {"Mo": 0.0, "Si": -0.71}, "Si-rich": {"Mo": -1.41, "Si": 0.0}}}, "values": {"migration barrier, eV": {"r²SCAN": 2.12, "PBEsol": 2.11, "RPBE": 2.12, "optB86b-vdW": 2.14}, "solution energy, eV": {"r²SCAN": 6.5, "PBEsol": 6.49, "RPBE": 5.96, "optB86b-vdW": 6.03}, "highest saddle over the guest's own element, eV": {"r²SCAN": 8.62, "PBEsol": 8.6, "RPBE": 8.08, "optB86b-vdW": 8.16}, "directions": "That barrier is for travel within the (0 0 1) plane or any equivalent.", "migration barrier in all three dimensions, eV": {"r²SCAN": 2.72, "PBEsol": 2.58, "RPBE": 2.53, "optB86b-vdW": 2.57}, "agreement": "r²SCAN, PBEsol, RPBE and optB86b-vdW put the migration barrier from 2.11 to 2.14 eV, a spread of 1% of r²SCAN's value."}, "rates": {"about": "Each is log₁₀ of a rate in s⁻¹, as ν exp(−E/kT) with that functional's energy. ν is 3.2 THz, the frequency in a sine-shaped well of the limiting hop's r²SCAN height, length and mass. That leaves out the entropy and the number of equivalent hops, which can add two or more decades, and an error of 0.1 eV is 0.75 decades at 400 °C.", "one interstitial's passages over the highest saddle": {"100 °C": {"r²SCAN": -16.1, "PBEsol": -15.9, "RPBE": -16.1, "optB86b-vdW": -16.3}, "400 °C": {"r²SCAN": -3.3, "PBEsol": -3.3, "RPBE": -3.3, "optB86b-vdW": -3.5}, "800 °C": {"r²SCAN": 2.6, "PBEsol": 2.6, "RPBE": 2.6, "optB86b-vdW": 2.5}}}, "the lowest form, in r²SCAN": {"form": "The guest lies off the sites, 1.73 Å from the nearest.", "guest's nearest atoms' distances, Å": {"Si": [2.18, 2.18, 2.18, 2.18], "Mo": [2.67, 2.67, 2.67, 2.67]}, "guest's Bader charge, e": -3.06, "guest's Bader volume, Å³": 21.3, "guest's moment, μB": 0.22, "relaxation volume, Å³": 29.5, "atoms around the guest (x y z from it, Å)": "Si -2.05 0.00 -0.72; Si 0.00 2.05 0.72; Si 0.00 -2.05 0.72; Si 2.06 0.00 -0.72; Mo 0.00 1.70 -2.05; Mo 0.00 -1.70 -2.05; Mo -1.70 0.00 2.05; Mo 1.70 0.00 2.05"}, "the highest saddle, in r²SCAN": {"on a hop in which": "the guest moves 2.26 Å", "guest's nearest atoms' distances, Å": {"Si": [2.19, 2.2, 2.64, 2.66, 2.74, 2.75], "Mo": [2.45, 2.66]}, "guest's moment, μB": 0.0, "relaxation volume, Å³": 27.1, "atoms around the guest (x y z from it, Å)": "Si -1.12 -1.37 -1.29; Si 0.79 2.03 -0.32; Mo -1.09 -1.26 1.79; Si -2.57 0.46 0.33; Si 2.21 -1.04 -1.06; Mo 0.73 0.53 -2.50; Si 0.61 -2.66 0.29; Si -1.31 2.16 -1.09; Mo -0.97 2.20 1.59; Si 0.60 0.51 2.78; Mo 2.22 -1.06 1.56"}, "path": {"about": "Energies here are r²SCAN's with the quicker settings, over form A, which is the lowest with the final ones. These hops can be repeated without end, and each round advances the guest by 2.26 Å along [1 1 0] on average.", "forms": {"A": {"energy, eV": 0.0, "form": "The guest lies off the sites, 1.73 Å from the nearest."}}, "hops": [{"from": "A", "to": "A", "in which": "the guest moves 2.26 Å", "top, eV": 2.11}]}, "run_times": ["r²SCAN relaxation of the perfect supercell, in our DFT code (192 atoms): 129 s on 16 vCPUs (AMD EPYC).", "r²SCAN single points at the full cutoff, on the fine mesh with a search for lower electronic states, and on the coarse mesh, in our DFT code (192 atoms): 1,299 s on 32 vCPUs (AMD EPYC).", "single points in PBEsol, RPBE, optB86b-vdW, in our DFT code (192 atoms): 462 s on 8 vCPUs (AMD EPYC).", "relaxations of a reference crystal or molecule in each functional, in our DFT code, 8 runs (1 to 8 atoms): 11 to 148 s each on 8 vCPUs (AMD EPYC, Intel Xeon).", "a search for forms and paths with the learned potential PET-OMat-S 1.0, which only proposes structures, 2 runs (193 atoms): 1,093 to 1,439 s each on 8 vCPUs (AMD EPYC).", "a stretch of the search for the lowest path, which is many r²SCAN relaxations and elastic bands, in our DFT code (193 atoms): 1,343 s on one H100.", "r²SCAN single points at the full cutoff, on the fine mesh with a search for lower electronic states, and on the coarse mesh, in our DFT code, 3 runs (193 atoms): 61 to 94 s each on one H100.", "single points in PBEsol, RPBE, optB86b-vdW, in our DFT code (193 atoms): 58 s on one H100."]}